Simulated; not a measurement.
{"formula": "Sr5Sn2Te2", "space_group": "Cmce", "property": "effective masses", "method": {"name": "r²SCAN+rVV10 without spin–orbit coupling or phonons, as the bare bands' conductivity masses, averaged over each edge's carriers at 300 K", "program": "The DFT code and BoltzTraP2 26.3.1", "known_error": "In our tests against HSE06 with spin–orbit coupling, r²SCAN's mean masses were 8% off for the electrons of 12 semiconductors and 13% off for the holes of nine, which were mostly too light."}, "notes": ["A carrier's mass is the harmonic mean over directions.", "The distance to the next band is the least at one k-point, among the states within 0.1 eV of the edge.", "Spin–orbit coupling on its heavy atoms can change the masses markedly.", "Spin–orbit coupling splits a degenerate valence top, and can make the holes' density-of-states mass lighter.", "Coordinates of k are in the reciprocal axes of the conventional cell.", "The remaining notes are on the crystal's structure and ground state.", "Without spin–orbit coupling, a narrow gap in r²SCAN+rVV10 of a compound of Sb, Te, Hg or Tl can be too wide as well as too narrow."], "caution": "Some of these results are doubtful; see the notes after them.", "structure": {"cell": {"a": 16.917, "b": 8.662, "c": 8.679}, "sites": [["Sr", "4a", 0, 0, 0], ["Sr", "16g", 0.1355, 0.1706, 0.3324], ["Sn", "8f", 0, 0.1219, 0.6219], ["Te", "8d", 0.2048, 0, 0]], "relaxed_in": "r²SCAN+rVV10", "starting_structure": "a guess, made by putting other elements into another crystal's structure, and relaxing or resizing it with learned potentials"}, "values": {"electron_mass_mₑ": 0.94, "electron_masses_by_direction_mₑ": {"along c": 0.65, "along b": 0.77, "along a": 2.8}, "electron_density_of_states_mass_mₑ": 3.4, "effective_density_of_conduction_states_at_300_K_per_cm3": 1.5e+20, "conduction_bottom_at": "near k = (0, 0.57, 0.42)", "distance_to_the_next_conduction_band_eV": 0.0, "hole_mass_mₑ": 0.98, "hole_masses_by_direction_mₑ": {"along c": 0.63, "along b": 0.69, "along a": 28}, "hole_density_of_states_mass_mₑ": 4.6, "effective_density_of_valence_states_at_300_K_per_cm3": 2.5e+20, "valence_top_at": "zone-boundary point k = (0.5, 0.5, 0.5)", "distance_to_the_next_valence_band_eV": 0.0}, "ground_state": {"method": "r²SCAN+rVV10", "program": "dft", "energy_above_hull_meV_per_atom": 0, "magnetic_order": "none"}, "notes_on_the_results": {"notes": ["Two bands meet at the valence top, to within 5 meV.", "A check of the slopes at some points suggests that the interpolation makes the holes about 9% too light."]}, "run_times": {"this_property": ["r²SCAN+rVV10 single point with band energies, 6 runs (18 atoms, 3×3×3 k-mesh): from 12 s (bands at 24 k-points) to 62 s (bands at 320 k-points) on 16 vCPUs (AMD EPYC), summing to 3.3 min.", "r²SCAN+rVV10 single point with band energies (18 atoms, 3×3×3 k-mesh, bands at 2 k-points): 13 s on 4 vCPUs (Intel Xeon).", "BoltzTraP2, band interpolation and Boltzmann transport (18 atoms, 8 bands, 637 irreducible k-points): 12 s on 4 vCPUs (AMD EPYC).", "Together these used 55 vCPU-minutes."]}}